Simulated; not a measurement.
{"reaction": "TiCl4 + Al(N(CH3)2)3 → Ti(N(CH3)2)Cl3 + Al(N(CH3)2)2Cl", "what": "Exchange of ligands in the gas: Cl on Ti changes places with N(CH3)2 on the Al of Al(N(CH3)2)3.", "about": "One reaction of two uncharged molecules in the gas. The first is a precursor for atomic layer or chemical vapour deposition, a fragment of one or the product of its earlier exchanges, and the other a co-reactant, etchant, by-product or radical that it may meet. Such reactions run where doses overlap, and are only analogues of those on a surface. The reaction was listed by rule, so the same pair may react faster in another way, and its molecules may never have been made. Each is taken as a monomer, though some, such as BH3 and many of Al's, dimerise. Formulas show which atoms are joined, and no multiple bonds.", "method": {"program": "PySCF 2.15.1, in Gaussian basis sets with density fitting. Elements beyond Kr have scalar-relativistic core potentials, and lighter ones no relativity.", "search": "The learned potential OrbMol-v2 searched each molecule's shapes, conformers and spins. It sought the path from random guesses with the bonds half made, and by drawing the free molecules together, and followed each saddle down on both sides. Isomers of one complex are taken to interconvert freely.", "structures": "The lowest few forms of each molecule and the lowest path's saddles were relaxed in ωB97X-D3(BJ), in def2-TZVP with def2-SVP on C and H. So were that path's intermediates, and the reactants' complex and the deepest one where the potential binds them by over 34 kJ/mol, in one whole spin. That functional also gave the harmonic vibrations (by finite differences), the dipoles, the Mayer bond orders and the Hirshfeld charges, whose free atoms are spherical, spin-restricted Hartree–Fock ones.", "energies": "Single points on those structures in def2-TZVPD, with no counterpoise correction. ωB97M-V is the main method, and each molecule has the spin that is lowest in it. Open shells are unrestricted, and so is a singlet saddle, pair's complex or molecule with a partly filled d shell, where ωB97X-D3(BJ) finds that lower. Those states were tested for stability only in that functional, from which the others start. The d⁰ molecules of Cr, Ru and Os were tested too, unless a doubt says otherwise, but are taken as open shells only where all four functionals prefer that by 8 kJ/mol or more, since exact exchange favours it. Other singlet molecules are restricted and untested. r²SCAN has no exact exchange, and usually puts barriers too low. Spin–orbit coupling is left out, but for the levels of free O, OH and halogen atoms, which are from separate first-order PBE0 runs in our DFT code.", "thermal_terms": "Ideal gases at 1 bar, of rigid rotors with unscaled harmonic vibrations, each in one conformer. The entropy of modes under about 100 cm⁻¹ is damped by Grimme's formula. All the methods share these terms.", "rates": "Transition-state theory from the free reactants over each saddle, with Eckart's tunnelling. That is in series with their meeting, as hard spheres 5 Å across, and with the products' parting, by detailed balance with such a meeting (or for a single product, with its falling apart at kT/h). They're forward rates, in the limit of high pressure, with any complex in a steady state. An error of 10 kJ/mol changes one eightfold at 300 °C. The shared entropies' error can be tenfold too, and isn't in the spread."}, "known_errors": ["Against measurements on small molecules, ωB97M-V missed three of our five marks. Its reaction enthalpies are off by 7 kJ/mol on average (8%) in 27 cases with no transition metal, which passed, and by 20 (24%) in 14 with one, which missed. Its 16 rates of abstraction are off threefold on average, which passed. Its 12 other rates are off twentyfold, and their changes between like cases by 106%, which missed. The worst are its only two of transition metals: Ti(NMe2)4 with NH3 is ten million times too slow, for no known reason, and Fe(CO)4 with H2, which changes spin, 20,000 times too fast. Its 20 activation energies are off by 7 kJ/mol (42%), which missed. In that order CCSD(T), which lacks that Ti case, is off by 6%, 16%, elevenfold, eightfold and 21%. Four more cases have no calculated rate. Nearly all the rates are of silanes and germanes, and none is of Mo, W, Ru, Rh or Ir, nor of an exchange between centres, a silylation, an addition to an oxo or a transfer of O.", "In 47 random cases with a rate, most of them small, a separate search from other random starts gave one over ten times higher in 1 (2%), by 300,000 times, and over ten times lower in 2.", "DFT refines only the potential's lowest saddle for a stage, unless that fails. "], "molecules": {"TiCl4": {"spin": "singlet", "reacting_bonds": ["Ti–Cl 2.16 Å, order 1.20"], "dipole_D": 0.0, "symmetry_number": 12}, "Al(N(CH3)2)3": {"spin": "singlet", "reacting_bonds": ["Al–N 1.78 Å, order 1.11"], "charges_e": ["Al +0.58"], "dipole_D": 0.0, "symmetry_number": 6}, "Ti(N(CH3)2)Cl3": {"spin": "singlet", "reacting_bonds": ["Ti–N 1.81 Å, order 1.24"], "dipole_D": 4.41, "symmetry_number": 1}, "Al(N(CH3)2)2Cl": {"spin": "singlet", "reacting_bonds": ["Al–Cl 2.10 Å, order 1.13"], "charges_e": ["Al +0.57"], "dipole_D": 2.26, "symmetry_number": 2}}, "reaction_enthalpy_at_298_K_kJ_mol": {"ωB97M-V": -56.7, "PW6B95-D3(BJ)": -53.4, "PBE0-D3(BJ)": -56.3, "r²SCAN-D4": -51.5, "range": "5.2 kJ/mol, 10% of their mean size", "signs": "agree"}, "of_which_zero_point_kJ_mol": 0.5, "reaction_entropy_at_298_K_J_mol_K": 36.9, "ωB97M-V_reaction_free_energy_at_1_bar_kJ_mol": {"100 °C": -70.2, "200 °C": -73.6, "300 °C": -77.0, "400 °C": -80.3}, "paths": [{"whole_spin": "singlet", "tries": 100, "path": "The lowest found. A lower one may exist.", "stages": [{"no_barrier": "On the potential the free reactants can fall together into an intermediate with both the old and the new bonds with no barrier. ωB97X-D3(BJ) single points at 22 places on that approach, from +4 to -161 kJ/mol over those molecules in their lowest spins, show none over 4 kJ/mol, though one between two of them wouldn't show, and that functional and basis tend to bind more than ωB97M-V does."}, {"no_barrier": "On the potential the free products can fall together into an intermediate with both the old and the new bonds with no barrier. ωB97X-D3(BJ) single points at 20 places on that approach, from +4 to -101 kJ/mol over those molecules in their lowest spins, show none over 4 kJ/mol, though one between two of them wouldn't show, and that functional and basis tend to bind more than ωB97M-V does."}], "lowest_complexes_found": [{"what": "the products' complex", "enthalpy_over_the_free_reactants_at_298_K_kJ_mol": {"ωB97M-V": -207.0, "PW6B95-D3(BJ)": -206.6, "PBE0-D3(BJ)": -204.7, "r²SCAN-D4": -192.8, "range": "14.2 kJ/mol, 7% of their mean size", "signs": "agree"}, "entropy_at_298_K_J_mol_K": -177.4, "parting": ["Ti–Cl 4.04 Å, order 0.00", "Al–N 3.61 Å, order 0.00"], "forming": ["Ti–N 1.81 Å, order 1.35", "Al–Cl 2.13 Å, order 1.10"], "other_bonds_between_the_two": ["Ti–N 2.07 Å, order 0.66", "Cl–Al 2.20 Å, order 0.78"], "charge_on_the_first_reactants_atoms_e": -0.3}, {"what": "an intermediate with both the old and the new bonds", "enthalpy_over_the_free_reactants_at_298_K_kJ_mol": {"ωB97M-V": -124.5, "PW6B95-D3(BJ)": -128.7, "PBE0-D3(BJ)": -125.9, "r²SCAN-D4": -117.8, "range": "10.9 kJ/mol, 9% of their mean size", "signs": "agree"}, "entropy_at_298_K_J_mol_K": -183.3, "parting": ["Ti–Cl 2.55 Å, order 0.57", "Al–N 1.99 Å, order 0.53"], "forming": ["Ti–N 2.01 Å, order 0.79", "Al–Cl 2.22 Å, order 0.72"], "charge_on_the_first_reactants_atoms_e": -0.09}]}], "rates": {"no_saddle": "The methods enter only by the reaction's free energy, so their agreement says nothing of the rate's error.", "°C": [100, 200, 300, 400], "log10_rate_constant_cm3_per_molecule_and_s": {"hard spheres": [-9.6, -9.6, -9.5, -9.5]}, "ωB97M-V_log10_chance_per_collision": [0.0, 0.0, 0.0, 0.0], "ωB97M-V_limited_at_300_°C_by": "the reactants' meeting, so this is only a ceiling, and the need to line up can make the real rate far lower"}, "doubts": ["Some of these results are doubtful; see the notes after them."], "notes_on_the_results": {"doubts": ["At 100 °C and 1 bar a complex's free energy in ωB97M-V is 70 kJ/mol under both the free reactants' and the products'. So once collisions have cooled it the pair can be held there, and the products may come far more slowly than this rate, which counts only free reactants."]}, "run_times": ["search over shapes, conformers and spins, with the learned potential OrbMol-v2, 3 runs (5 to 20 atoms): 18 to 57 s each on 4 vCPUs (AMD EPYC, Intel Xeon).", "ωB97X-D3(BJ) relaxations and vibrations, and single points in four functionals, in PySCF, 3 runs (5 to 20 atoms): 186 to 1,005 s each on 8 vCPUs (AMD EPYC).", "search over shapes, conformers and spins, with the learned potential OrbMol-v2 (28 atoms): 123 s on 16 vCPUs (AMD EPYC).", "ωB97X-D3(BJ) relaxations and vibrations, and single points in four functionals, in PySCF (28 atoms): 1,302 s on 16 vCPUs (AMD EPYC).", "search for a reaction's path, with the learned potential OrbMol-v2 (33 atoms): 1,512 s on 16 vCPUs (AMD EPYC).", "ωB97X-D3(BJ) single points along a path, in PySCF, 2 runs (33 atoms): 1,050 to 2,215 s each on 32 vCPUs (AMD EPYC, Intel Xeon).", "ωB97X-D3(BJ) relaxation of a complex, its vibrations, and single points in four functionals, in PySCF, 2 runs (33 atoms): 6,415 to 7,009 s each on 32 vCPUs (AMD EPYC)."]}